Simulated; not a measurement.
{"series": "The (20-21) twin boundary in WC type crystals", "what_changes": "the crystal", "about": "These values are gathered from the members' own records, and the series may have further members that aren't given here. A pair of members is compared in the methods that have both. The methods disagree on it if two put it in opposite orders, each by more than any stated margin, and it's otherwise too close to tell if one is within that margin. Signs are counted likewise. A percentage is null where the mean size is within the margin. Agreement between methods doesn't show that they're right.", "quantities": [{"quantity": "the boundary's energy, in J/m²", "methods_and_checks": ["DFT at 0 K in the DFT code, on the lowest form that a search with potentials found, but for any that was set aside. r²SCAN relaxed it, and PBEsol and RPBE are single points, scaled to their own bulk volumes. The boundary has the crystal's own composition. The parted faces keep the boundary's repeat, with no larger reconstruction, and may keep part of the boundary. A larger repeat or a further search may find a weaker cut. Our energies of conducting compounds' boundaries have no lab check, as we found no usable measurement."], "members": [{"member": "MoP", "r²SCAN": 1.602, "PBEsol": 1.544, "RPBE": 1.433}, {"member": "TaN", "note": "Few or none of the search's random starts led straight to this form, so a lower one may well exist.", "r²SCAN": 2.651, "PBEsol": 2.621, "RPBE": 2.208}, {"member": "WC", "r²SCAN": 2.757, "PBEsol": 2.622, "RPBE": 2.501}], "agreement": {"margin": 0.02, "all methods": {"on_each_member's_sign": {"agree": 3, "disagree": 0}, "on_each_pair's_order": {"agree": 2, "disagree": 0, "too_close_to_tell": 1}}, "PBEsol against r²SCAN": {"on_each_member's_sign": {"agree": 3, "disagree": 0}, "on_each_pair's_order": {"agree": 2, "disagree": 0, "too_close_to_tell": 1}, "mean_difference": -0.0743, "mean_absolute_difference_as_percent_of_the_mean_size": 3.2, "mean_absolute_difference_in_changes_between_members_as_percent_of_their_mean_size": 9.1}, "RPBE against r²SCAN": {"on_each_member's_sign": {"agree": 3, "disagree": 0}, "on_each_pair's_order": {"agree": 3, "disagree": 0}, "mean_difference": -0.289, "mean_absolute_difference_as_percent_of_the_mean_size": 12.4, "mean_absolute_difference_in_changes_between_members_as_percent_of_their_mean_size": 23.7}}}, {"quantity": "the work of separation, in J/m²", "methods_and_checks": ["DFT at 0 K in the DFT code, on the lowest form that a search with potentials found, but for any that was set aside. r²SCAN relaxed it, and PBEsol and RPBE are single points, scaled to their own bulk volumes. The boundary has the crystal's own composition. The parted faces keep the boundary's repeat, with no larger reconstruction, and may keep part of the boundary. A larger repeat or a further search may find a weaker cut. Our energies of conducting compounds' boundaries have no lab check, as we found no usable measurement."], "members": [{"member": "MoP", "r²SCAN": 2.87, "PBEsol": 3.32, "RPBE": 2.36}, {"member": "TaN", "note": "Few or none of the search's random starts led straight to this form, so a lower one may well exist.", "r²SCAN": 3.75, "PBEsol": 4.01, "RPBE": 3.13}, {"member": "WC", "r²SCAN": 5.1, "PBEsol": 5.52, "RPBE": 4.33}], "agreement": {"margin": 0.04, "all methods": {"on_each_member's_sign": {"agree": 3, "disagree": 0}, "on_each_pair's_order": {"agree": 3, "disagree": 0}}, "PBEsol against r²SCAN": {"on_each_member's_sign": {"agree": 3, "disagree": 0}, "on_each_pair's_order": {"agree": 3, "disagree": 0}, "mean_difference": 0.377, "mean_absolute_difference_as_percent_of_the_mean_size": 9.6, "mean_absolute_difference_in_changes_between_members_as_percent_of_their_mean_size": 8.5}, "RPBE against r²SCAN": {"on_each_member's_sign": {"agree": 3, "disagree": 0}, "on_each_pair's_order": {"agree": 3, "disagree": 0}, "mean_difference": -0.633, "mean_absolute_difference_as_percent_of_the_mean_size": 16.2, "mean_absolute_difference_in_changes_between_members_as_percent_of_their_mean_size": 11.7}}}, {"quantity": "the excess volume, in Å³/Å²", "methods_and_checks": ["DFT at 0 K in the DFT code, on the lowest form that a search with potentials found, but for any that was set aside. r²SCAN relaxed it, and PBEsol and RPBE are single points, scaled to their own bulk volumes. The boundary has the crystal's own composition. The parted faces keep the boundary's repeat, with no larger reconstruction, and may keep part of the boundary. A larger repeat or a further search may find a weaker cut. Our energies of conducting compounds' boundaries have no lab check, as we found no usable measurement."], "members": [{"member": "MoP", "r²SCAN": 0.04}, {"member": "TaN", "note": "Few or none of the search's random starts led straight to this form, so a lower one may well exist.", "r²SCAN": 0.7}, {"member": "WC", "r²SCAN": -0.01}]}]}